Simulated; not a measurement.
{"material": "F-43m ZnS(110) on Ima2 Ca₂Ga₂O₅(010)", "family": "junctions of semiconductors and insulators", "design": {"substrate": "Ca2Ga2O5", "film": "ZnS", "fit": 1}, "method": "One abrupt interface between two stoichiometric slabs in vacuum, at 0 K, with the film strained to the substrate. Indices are on the axes of each space group's standard setting. Each crystal was relaxed beforehand in r²SCAN+rVV10 in VASP. The learned potential PET-MAD ranked its faces and endings, and with D3 chose the arrangement, and but for magnetic metals and some other magnets set the film's thinning and inner displacements and each slab's far face, which DFT holds as they are. r²SCAN+rVV10 in our DFT code (PAW, 480 eV, dipole correction) relaxed up to 6 Å on each side of the interface, and the same atoms of each slab alone, for up to three pairs of endings. The values are those of the pair with the highest work of separation less the cost of its two cuts, which is the potential's less what the bare slabs gain in DFT. Band edges are those of the unstrained bulk crystals in HSE06, plus any spin–orbit shift from r²SCAN in VASP, lined up by the atoms' potentials in each slab's middle, and followed to the interface along any field there.", "check_against_measurements": {"summary": "The valence offsets were compared with published measurements on 103 pairs, whatever face was measured, and the conduction offsets on 40, many of them derived from measured gaps. They were 0.91 and 0.93 eV off (root mean square). Half of the valence offsets were within 0.38 eV, but 19 missed by over 1 eV, and the worst by 3.9 eV. Sorted afterwards, those with a face that is said to be made neutral by a partly filled plane, or with a warning of a field, did no better than predicting no change, and those with a gap of over 6 eV were about 1.2 eV off. The work and the dipole are unchecked. About a fifth of the library was added after this comparison: most of its magnets, ordered alloys and semimetals, every crystal of over 24 atoms, and those with Pr, Nd or a noble gas.", "properties": {"valence offset": {"bar": "missed, with a mean error in a change of 0.92 eV, against a bar of 0.35 and 1.76 for predicting no change", "least_change_taken_as_resolved": "0.95 eV"}, "conduction offset": {"bar": "missed, with a mean error in a change of 0.70 eV, against a bar of 0.35 and 1.42 for predicting no change", "least_change_taken_as_resolved": "0.95 eV"}}}, "known_limit": "Our DFT code often warns that a k-mesh, which is shifted off Γ, lacks the crystal's symmetry. For 107 bulk crystals with that warning, the HSE06 gaps were within 0.1 eV of VASP's. Its effect on the slabs is untested.", "warnings": ["Nothing tests how far the two crystals would react in time, or whether this interface could be grown. Other faces, endings or oxygen contents can give very different values."], "caution": "Some of these results are doubtful; see the notes after them.", "substrate": {"formula": "Ca2Ga2O5", "space_group": "Ima2", "lattice_lengths_A": [14.574, 5.57, 5.346], "face": "(010)", "cells_in_the_ending": 1, "outer_planes_before_relaxing": "O₂, GaO₃ at 0.9 Å, Ca₄Ga₂ at 1.4 Å, GaO₃ at 1.8 Å (the cut goes through a plane of O₄, and leaves it partly filled, with O₂)", "on_the_relaxed_bare_face": "each element's outermost atom lies at a depth of 0.0 Å for O, 0.8 Å for Ga and 0.9 Å for Ca", "hse06_gap_eV": 4.0, "r2scan_rvv10_gap_without_spin_orbit_coupling_eV": 2.94, "spin_orbit_coupling_included": true, "bare_ionisation_energy_eV": 7.27, "bare_electron_affinity_eV": 3.27}, "film": {"formula": "ZnS", "space_group": "F-43m", "lattice_lengths_A": [5.37, 5.37, 5.37], "face": "(110)", "cells_in_the_ending": 1, "outer_planes_before_relaxing": "ZnS, ZnS at 1.9 Å", "on_the_relaxed_bare_face": "each element's outermost atom lies at a depth of 0.0 Å for S and 0.6 Å for Zn", "note": "The lattice lengths are the unstrained crystal's, and the bare levels the strained film's.", "hse06_gap_eV": 3.4, "r2scan_rvv10_gap_without_spin_orbit_coupling_eV": 2.7, "spin_orbit_coupling_included": true, "bare_ionisation_energy_eV": 6.79, "bare_electron_affinity_eV": 3.39}, "fit": "4 cells of ZnS(110) on 1 of Ca₂Ga₂O₅(010), with [001] along [001], in 77.9 Å² and 206 atoms; the film is strained by −0.5% and −4.0% in the plane and +1.4% along its normal", "values": {"valence_offset_eV": 1.18, "conduction_offset_eV": 0.58, "work_of_separation_J_per_m2": 1.28, "shortest_distance_across_A": 1.96, "interface_dipole_eV": 0.7, "alignment": "staggered (type II), with the lower conduction edge in Ca₂Ga₂O₅ and the higher valence edge in ZnS"}, "standard_errors": {}, "definitions": {"valence_offset_eV": "The film's valence edge less the substrate's.", "conduction_offset_eV": "The film's conduction edge less the substrate's.", "work_of_separation_J_per_m2": "The energy to part the interface into two relaxed slabs, with the film still strained.", "shortest_distance_across_A": "The shortest distance between an atom of the substrate and one of the film.", "interface_dipole_eV": "How far joining raises the film's levels against the substrate's, from where a common vacuum level puts them."}, "search": ["the learned potential PET-MAD, with D3's dispersion, relaxed 48 placings of 3 pairs of endings, and has a work of separation of 1.31 J/m² for this one", "Ca₂Ga₂O₅ ends, before relaxing and in one cell of its face, in O₂, GaO₃ at 0.9 Å, Ca₄Ga₂ at 1.4 Å, GaO₃ at 1.8 Å (the cut goes through a plane of O₄, and leaves it partly filled, with O₂)", "ZnS ends, before relaxing and in one cell of its face, in ZnS, ZnS at 1.9 Å"], "other_endings": ["in the same DFT with Ca₂Ga₂O₅ ending in O₂, GaO₃ at 1.0 Å, Ca₄Ga₂ at 1.4 Å, GaO₃ at 1.9 Å (the cut goes through a plane of O₄, and leaves it partly filled, with O₂), which ranks 0.13 J/m² behind: valence offset +1.12 eV, conduction offset +0.52 eV, dipole +0.53 eV and work of separation 1.20 J/m², with a bare ionisation energy of 7.38 eV for Ca₂Ga₂O₅ and Zn–O nearest across (its joined cell's furthest atom, of S, moved 0.75 Å)", "in the same DFT with Ca₂Ga₂O₅ ending in O₂, GaO₃ at 1.0 Å, Ca₄Ga₂ at 1.4 Å, GaO₃ at 1.9 Å (the cut goes through a plane of O₄, and leaves it partly filled, with O₂), which ranks 0.47 J/m² behind: valence offset +1.23 eV, conduction offset +0.63 eV, dipole +0.74 eV and work of separation 0.81 J/m², with a bare ionisation energy of 7.28 eV for Ca₂Ga₂O₅ and Zn–O nearest across (its joined cell's furthest atom, of O, moved 1.48 Å; less sure, for a rearranged joined cell)"], "bonding": "shortest distance across 1.96 Å (Zn–O, the film's atom first); contacts within 1.17 times their covalent radii and 0.7 Å of both atoms' shortest: Zn–O 5.1 per nm² at 1.96–2.01 Å, S–Ga 1.3 per nm² at 2.34 Å, S–Ca 7.7 per nm² at 2.88–3.27 Å", "structure": {"cell_A": [[5.346, 0.0, 0.0], [0.0, 14.574, 0.0], [0.0, 0.0, 51.2]], "symbols": "O O O O O Ga Ca Ca Ga Ga Ca Ca Ga O O O O O O O O O O Ga Ca Ca Ga Ga Ca Ca Ga O O O O O O O O O O Ga Ca Ca Ga Ga Ca Ca Ga O O O O O O O O O O Ga Ca Ca Ga Ga Ca Ca Ga O O O O O O O O O O Ga Ca Ca Ga Ga Ca Ca Ga O O O O O O O O O O Ga Ca Ca Ga Ga Ca Ca Ga O O O O O O O O O O Ga Ca Ca Ga Ga Ca Ca Ga O O O O O Zn S Zn S Zn S Zn S Zn S Zn S Zn S Zn S Zn S Zn S Zn S Zn S Zn S Zn S Zn S Zn S Zn S Zn S Zn S Zn S Zn S Zn S Zn S Zn S Zn S Zn S Zn S Zn S Zn S Zn S Zn S Zn S Zn S Zn S Zn S Zn S Zn S Zn S Zn S Zn S", "substrate_atoms": 126, "positions_from_the_learned_potential_A": [[1.13, 7.36, 6.77], [1.13, 14.51, 6.77], [0.63, 10.93, 7.17], [3.07, 2.04, 7.4], [3.06, 5.25, 7.4], [2.34, 10.93, 7.59], [5.34, 1.58, 7.7], [5.33, 5.7, 7.7], [2.55, 0.2, 7.88], [2.55, 7.09, 7.88], [5.32, 12.91, 7.89], [5.32, 8.95, 7.9], [2.59, 3.65, 8.13], [3.02, 12.51, 8.09], [3.02, 9.34, 8.09], [0.71, 3.65, 8.48], [1.47, 6.97, 9.41], [1.47, 0.32, 9.41], [4.1, 0.16, 9.09], [4.1, 7.12, 9.09], [3.33, 3.64, 9.87], [0.27, 9.34, 10.2], [0.26, 12.52, 10.2], [5.2, 3.64, 10.19], [2.7, 8.83, 10.41], [2.71, 13.03, 10.4], [0.07, 7.3, 10.61], [0.07, 14.56, 10.62], [2.73, 5.68, 10.8], [2.73, 1.61, 10.8], [5.19, 10.93, 10.99], [0.16, 5.22, 11.02], [0.16, 2.06, 11.02], [3.31, 10.93, 11.29], [4.08, 14.36, 11.98], [4.08, 7.5, 11.98], [1.4, 7.5, 12.03], [1.4, 14.36, 12.03], [0.63, 10.93, 12.71], [2.92, 2.05, 13.0], [2.92, 5.24, 13.0], [2.5, 10.93, 13.01], [0.02, 1.56, 13.25], [0.02, 5.73, 13.25], [2.75, 0.0, 13.4], [2.75, 7.29, 13.4], [0.02, 13.01, 13.54], [0.02, 8.85, 13.54], [2.5, 3.64, 13.79], [2.92, 12.52, 13.79], [2.92, 9.34, 13.79], [0.63, 3.64, 14.08], [1.4, 7.07, 14.76], [1.4, 0.21, 14.76], [4.08, 0.21, 14.82], [4.08, 7.07, 14.82], [3.3, 3.64, 15.49], [0.25, 9.34, 15.79], [0.25, 12.52, 15.79], [5.18, 3.64, 15.79], [2.69, 8.85, 16.03], [2.69, 13.01, 16.03], [0.08, 7.29, 16.18], [0.08, 0.0, 16.18], [2.69, 5.73, 16.33], [2.69, 1.56, 16.33], [5.18, 10.93, 16.57], [0.25, 5.24, 16.58], [0.25, 2.05, 16.58], [3.3, 10.93, 16.87], [4.08, 14.36, 17.55], [4.08, 7.5, 17.55], [1.4, 7.5, 17.6], [1.4, 14.36, 17.6], [0.63, 10.93, 18.28], [2.92, 2.05, 18.57], [2.92, 5.24, 18.57], [2.5, 10.93, 18.58], [0.02, 1.56, 18.82], [0.02, 5.73, 18.82], [2.75, 0.0, 18.97], [2.75, 7.29, 18.97], [0.02, 13.01, 19.11], [0.02, 8.85, 19.11], [2.5, 3.64, 19.36], [2.92, 12.52, 19.36], [2.92, 9.34, 19.36], [0.63, 3.64, 19.65], [1.36, 7.1, 20.27], [1.36, 0.18, 20.27], [4.04, 0.18, 20.48], [4.04, 7.11, 20.48], [3.33, 3.64, 21.04], [0.2, 9.37, 21.36], [0.19, 12.49, 21.36], [5.19, 3.64, 21.38], [2.73, 8.91, 21.57], [2.74, 12.95, 21.57], [0.1, 7.34, 21.79], [0.1, 14.52, 21.79], [2.64, 5.69, 21.78], [2.64, 1.59, 21.78], [5.17, 10.93, 22.24], [0.29, 5.25, 22.1], [0.29, 2.03, 22.1], [3.29, 10.93, 22.58], [4.32, 14.18, 23.41], [4.31, 7.67, 23.41], [1.59, 7.51, 22.97], [1.59, 14.35, 22.97], [0.6, 10.93, 23.92], [3.19, 2.05, 23.98], [3.19, 5.24, 23.98], [2.47, 10.93, 24.25], [0.09, 1.74, 24.4], [0.1, 5.55, 24.39], [2.79, 0.07, 24.37], [2.79, 7.22, 24.38], [0.26, 13.04, 24.98], [0.26, 8.82, 24.99], [2.68, 3.64, 24.75], [2.58, 12.56, 25.09], [2.58, 9.29, 25.09], [0.91, 3.64, 25.02], [1.54, 6.82, 25.67], [1.55, 0.46, 25.66], [0.42, 7.28, 43.82], [1.53, 9.1, 44.43], [2.69, 5.45, 42.45], [4.1, 7.27, 42.31], [0.05, 7.27, 40.39], [1.45, 5.45, 40.45], [2.71, 9.09, 38.5], [4.1, 7.26, 38.5], [0.04, 7.26, 36.58], [1.43, 9.09, 36.57], [2.71, 5.44, 34.65], [4.1, 7.26, 34.65], [0.04, 7.26, 32.72], [1.43, 5.44, 32.72], [2.69, 5.42, 30.79], [4.09, 7.26, 30.82], [0.06, 7.32, 28.92], [1.29, 5.42, 28.96], [2.44, 5.77, 27.05], [4.25, 7.22, 26.96], [0.42, 10.92, 43.82], [1.53, 12.74, 44.43], [2.69, 9.1, 42.45], [4.1, 10.92, 42.31], [0.05, 10.91, 40.39], [1.45, 9.09, 40.45], [2.71, 12.73, 38.5], [4.1, 10.91, 38.5], [0.04, 10.91, 36.58], [1.43, 12.73, 36.57], [2.71, 9.09, 34.65], [4.1, 10.91, 34.65], [0.04, 10.91, 32.72], [1.43, 9.09, 32.72], [2.74, 9.1, 30.81], [4.15, 10.91, 30.8], [0.19, 10.92, 28.95], [1.55, 9.08, 28.84], [3.01, 9.15, 27.04], [4.51, 10.92, 26.94], [0.42, 14.56, 43.82], [1.53, 1.81, 44.43], [2.69, 12.74, 42.45], [4.1, 14.56, 42.31], [0.05, 14.56, 40.39], [1.45, 12.74, 40.45], [2.71, 1.8, 38.5], [4.1, 14.55, 38.5], [0.04, 14.55, 36.58], [1.43, 1.8, 36.57], [2.71, 12.73, 34.65], [4.1, 14.55, 34.65], [0.04, 14.55, 32.72], [1.43, 12.73, 32.72], [2.74, 12.73, 30.82], [4.09, 14.56, 30.82], [0.06, 14.52, 28.92], [1.55, 12.76, 28.84], [3.01, 12.7, 27.04], [4.25, 0.05, 26.96], [0.42, 3.63, 43.82], [1.53, 5.45, 44.43], [2.69, 1.81, 42.45], [4.1, 3.63, 42.31], [0.05, 3.63, 40.39], [1.45, 1.8, 40.45], [2.71, 5.44, 38.5], [4.1, 3.62, 38.5], [0.04, 3.62, 36.58], [1.43, 5.44, 36.57], [2.71, 1.8, 34.65], [4.1, 3.62, 34.65], [0.04, 3.62, 32.72], [1.43, 1.8, 32.72], [2.69, 1.83, 30.79], [4.09, 3.63, 30.77], [5.2, 3.63, 28.69], [1.29, 1.85, 28.96], [2.44, 1.5, 27.05], [3.59, 3.63, 26.93]], "relaxed_positions_A": [[1.13, 7.36, 6.77], [1.13, 14.51, 6.77], [0.63, 10.93, 7.17], [3.07, 2.04, 7.4], [3.06, 5.25, 7.4], [2.34, 10.93, 7.59], [5.34, 1.58, 7.7], [5.33, 5.7, 7.7], [2.55, 0.2, 7.88], [2.55, 7.09, 7.88], [5.32, 12.91, 7.89], [5.32, 8.95, 7.9], [2.59, 3.65, 8.13], [3.02, 12.51, 8.09], [3.02, 9.34, 8.09], [0.71, 3.65, 8.48], [1.47, 6.97, 9.41], [1.47, 0.32, 9.41], [4.1, 0.16, 9.09], [4.1, 7.12, 9.09], [3.33, 3.64, 9.87], [0.27, 9.34, 10.2], [0.26, 12.52, 10.2], [5.2, 3.64, 10.19], [2.7, 8.83, 10.41], [2.71, 13.03, 10.4], [0.07, 7.3, 10.61], [0.07, 14.56, 10.62], [2.73, 5.68, 10.8], [2.73, 1.61, 10.8], [5.19, 10.93, 10.99], [0.16, 5.22, 11.02], [0.16, 2.06, 11.02], [3.31, 10.93, 11.29], [4.08, 14.36, 11.98], [4.08, 7.5, 11.98], [1.4, 7.5, 12.03], [1.4, 14.36, 12.03], [0.63, 10.93, 12.71], [2.92, 2.05, 13.0], [2.92, 5.24, 13.0], [2.5, 10.93, 13.01], [0.02, 1.56, 13.25], [0.02, 5.73, 13.25], [2.75, 0.0, 13.4], [2.75, 7.29, 13.4], [0.02, 13.01, 13.54], [0.02, 8.85, 13.54], [2.5, 3.64, 13.79], [2.92, 12.52, 13.79], [2.92, 9.34, 13.79], [0.63, 3.64, 14.08], [1.4, 7.07, 14.76], [1.4, 0.21, 14.76], [4.08, 0.21, 14.82], [4.08, 7.07, 14.82], [3.3, 3.64, 15.49], [0.25, 9.34, 15.79], [0.25, 12.52, 15.79], [5.18, 3.64, 15.79], [2.69, 8.85, 16.03], [2.69, 13.01, 16.03], [0.08, 7.29, 16.18], [0.08, 0.0, 16.18], [2.69, 5.73, 16.33], [2.69, 1.56, 16.33], [5.18, 10.93, 16.57], [0.25, 5.24, 16.58], [0.25, 2.05, 16.58], [3.3, 10.93, 16.87], [4.08, 14.36, 17.55], [4.08, 7.5, 17.55], [1.4, 7.5, 17.6], [1.4, 14.36, 17.6], [0.63, 10.93, 18.28], [2.92, 2.05, 18.57], [2.92, 5.24, 18.57], [2.5, 10.93, 18.58], [0.02, 1.56, 18.82], [0.02, 5.73, 18.82], [2.75, 0.0, 18.97], [2.75, 7.29, 18.97], [0.02, 13.01, 19.11], [0.02, 8.85, 19.11], [2.5, 3.64, 19.36], [2.92, 12.52, 19.36], [2.92, 9.34, 19.36], [0.63, 3.64, 19.65], [1.35, 7.1, 20.25], [1.35, 0.19, 20.25], [4.03, 0.18, 20.48], [4.03, 7.11, 20.48], [3.33, 3.64, 21.03], [0.2, 9.37, 21.36], [0.19, 12.49, 21.36], [5.19, 3.64, 21.38], [2.74, 8.92, 21.57], [2.75, 12.94, 21.57], [0.1, 7.34, 21.78], [0.1, 14.52, 21.79], [2.64, 5.69, 21.77], [2.64, 1.59, 21.77], [5.18, 10.93, 22.24], [0.29, 5.26, 22.1], [0.29, 2.03, 22.1], [3.3, 10.93, 22.59], [4.32, 14.19, 23.4], [4.32, 7.67, 23.4], [1.6, 7.51, 22.95], [1.6, 14.35, 22.95], [0.61, 10.93, 23.91], [3.19, 2.05, 23.96], [3.19, 5.23, 23.96], [2.48, 10.93, 24.26], [0.09, 1.73, 24.41], [0.09, 5.55, 24.4], [2.79, 0.07, 24.36], [2.79, 7.21, 24.36], [0.27, 13.04, 24.97], [0.27, 8.81, 24.97], [2.68, 3.64, 24.74], [2.58, 12.57, 25.08], [2.58, 9.28, 25.08], [0.92, 3.64, 24.99], [1.54, 6.81, 25.65], [1.54, 0.47, 25.65], [0.41, 7.29, 43.84], [1.53, 9.11, 44.44], [2.69, 5.47, 42.46], [4.09, 7.29, 42.32], [0.05, 7.28, 40.41], [1.45, 5.46, 40.46], [2.71, 9.1, 38.51], [4.1, 7.28, 38.51], [0.04, 7.28, 36.59], [1.43, 9.1, 36.59], [2.71, 5.46, 34.66], [4.1, 7.28, 34.66], [0.04, 7.28, 32.73], [1.43, 5.46, 32.73], [2.69, 5.44, 30.8], [4.09, 7.27, 30.82], [0.06, 7.33, 28.92], [1.29, 5.42, 28.96], [2.43, 5.77, 27.05], [4.24, 7.22, 26.95], [0.41, 10.93, 43.84], [1.53, 12.75, 44.44], [2.69, 9.11, 42.46], [4.09, 10.93, 42.32], [0.05, 10.93, 40.41], [1.45, 9.11, 40.46], [2.71, 12.74, 38.51], [4.1, 10.92, 38.51], [0.04, 10.92, 36.59], [1.43, 12.74, 36.59], [2.71, 9.1, 34.66], [4.1, 10.92, 34.66], [0.04, 10.92, 32.73], [1.43, 9.1, 32.73], [2.74, 9.1, 30.83], [4.15, 10.92, 30.8], [0.18, 10.92, 28.96], [1.56, 9.09, 28.84], [3.01, 9.15, 27.04], [4.51, 10.92, 26.92], [0.41, 14.58, 43.84], [1.53, 1.82, 44.44], [2.69, 12.75, 42.46], [4.09, 14.57, 42.32], [0.05, 14.57, 40.41], [1.45, 12.75, 40.46], [2.71, 1.81, 38.51], [4.1, 14.56, 38.51], [0.04, 14.56, 36.59], [1.43, 1.81, 36.59], [2.71, 12.74, 34.66], [4.1, 14.56, 34.66], [0.04, 14.56, 32.73], [1.43, 12.74, 32.73], [2.74, 12.74, 30.83], [4.09, 14.57, 30.82], [0.06, 14.52, 28.92], [1.56, 12.76, 28.84], [3.01, 12.7, 27.04], [4.24, 0.06, 26.95], [0.41, 3.65, 43.84], [1.53, 5.47, 44.44], [2.69, 1.82, 42.46], [4.09, 3.64, 42.32], [0.05, 3.64, 40.41], [1.45, 1.82, 40.46], [2.71, 5.46, 38.51], [4.1, 3.63, 38.51], [0.04, 3.63, 36.59], [1.43, 5.46, 36.59], [2.71, 1.81, 34.66], [4.1, 3.63, 34.66], [0.04, 3.63, 32.73], [1.43, 1.81, 32.73], [2.69, 1.83, 30.8], [4.09, 3.63, 30.78], [5.19, 3.64, 28.7], [1.29, 1.85, 28.96], [2.43, 1.5, 27.05], [3.6, 3.64, 26.9]], "largest_force_eV_per_A": 0.04}, "notes_on_the_results": {"warnings": ["Ca₂Ga₂O₅'s bare levels, and so the dipole, are those of its partly filled plane, and may be far from a real surface's. So may the line-up, where the crystals hardly bond."]}, "run_times": ["structure search with the learned potential PET-MAD and D3 (206 atoms): 687 s on 16 vCPUs (Intel Xeon).", "r²SCAN+rVV10 potentials and edges of a bulk crystal in our DFT code, 2 runs (2 to 18 atoms): 4 to 12 s each on 16 vCPUs (AMD EPYC).", "HSE06 band edges of a bulk crystal in our DFT code (18 atoms): 12 s on 60 vCPUs (AMD EPYC).", "HSE06 band edges of a bulk crystal in our DFT code (2 atoms): 9 s on 16 vCPUs (Intel Xeon).", "r²SCAN+rVV10 relaxation of a slab in our DFT code, 7 runs (80 to 206 atoms): 61 to 1,166 s each on 16 vCPUs (AMD EPYC, Intel Xeon).", "r²SCAN+rVV10 single point of a slab in our DFT code, 7 runs (80 to 206 atoms): 32 to 353 s each on 16 vCPUs (AMD EPYC, Intel Xeon)."]}